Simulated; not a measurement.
{"formula": "K5Zr2F13", "space_group": "C2/m", "property": "effective masses", "method": {"name": "r²SCAN without spin–orbit coupling or phonons, as the bare bands' conductivity masses, averaged over each edge's carriers at 300 K", "program": "The DFT code and BoltzTraP2 26.3.1"}, "notes": ["A carrier's mass is the harmonic mean over directions.", "The distance to the next band is the least at one k-point, among the states within 0.1 eV of the edge.", "A density-of-states mass gives the effective density of states at 300 K, and can lie under the conductivity mass where a band isn't parabolic.", "Values are capped at 50 mₑ. A heavier mass is only rough, and the interpolation's noise can make it far too light.", "Coordinates of k are in the reciprocal axes of the conventional cell.", "The remaining notes are on the crystal's structure and ground state.", "The gap of a halide in r²SCAN is typically 25 to 35% too narrow, by our tests."], "caution": "Some of these results are doubtful; see the notes after them.", "values": {"electron_mass_mₑ": 11, "electron_masses_by_direction_mₑ": {"at 3° from c": 5.3, "along b": 19, "at 3° from the normal to the bc plane": 22}, "electron_density_of_states_mass_mₑ": 7.4, "effective_density_of_conduction_states_at_300_K_per_cm3": 5e+20, "conduction_bottom_at": "Γ", "distance_to_the_next_conduction_band_eV": 0.06, "hole_mass_mₑ": 26, "hole_masses_by_direction_mₑ": {"along b": 10, "at 13° from c": "over 50", "at 13° from the normal to the bc plane": "over 50"}, "hole_density_of_states_mass_mₑ": 22, "effective_density_of_valence_states_at_300_K_per_cm3": 2.6e+21, "valence_top_at": "zone-boundary point k = (1, 0, −0.5)", "distance_to_the_next_valence_band_eV": 0.0}, "structure": {"cell": {"a": 12.521, "b": 6.079, "c": 8.983, "beta": 97.51}, "sites": [["K", "2a", 0, 0, 0], ["K", "4i", 0.1551, 0, 0.4282], ["K", "4i", 0.2788, 0, 0.8422], ["Zr", "4i", 0.4265, 0, 0.2635], ["F", "2d", 0, 0.5, 0.5], ["F", "8j", 0.0506, 0.2823, 0.252], ["F", "8j", 0.1326, 0.2956, 0.9114], ["F", "8j", 0.1723, 0.284, 0.6414]], "relaxed_in": "r²SCAN", "starting_structure": "a guess, made by putting other elements into another crystal's structure, and relaxing or resizing it with learned potentials"}, "ground_state": {"method": "r²SCAN", "program": "dft", "energy_above_hull_meV_per_atom": 1, "magnetic_order": "none"}, "notes_on_the_results": {"notes": ["Holes, whose edge lies at the zone-boundary point k = (1, 0, −0.5): 10.1 mₑ along b, 91 at 13° from c and 170 at 13° from the normal to the bc plane, with a harmonic mean of 25.9. Their density-of-states mass, with all bands and valleys, is 22.0 mₑ. At the edge's own wavevector, the next band lies 0.02 eV lower. Among the states within 0.1 eV of the edge, that vertical distance falls to zero."], "on_the_method": {"known_error": "We have no test on bands as narrow as its electrons' and holes', whose masses depend strongly on the functional, and whose real carriers often hop as small polarons."}}, "run_times": {"this_property": ["r²SCAN single point with band energies, 4 runs (20 atoms, 30 k-points): from 10 s (bands at 53 k-points) to 26 s (bands at 320 k-points) on 16 vCPUs (AMD EPYC), summing to 66 s.", "BoltzTraP2, band interpolation and Boltzmann transport (20 atoms, 14 bands, 212 irreducible k-points): 6 s on 4 vCPUs (Intel Xeon).", "Together these used 18 vCPU-minutes."]}}